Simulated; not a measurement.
{"series": "Local modes of v_Hf–H_i in hafnon, HfSiO₄, by charge", "what_changes": "the charge", "about": "These values are gathered from the members' own records, and the series may have further members that aren't given here. A pair of members is compared in the methods that have both. The methods disagree on it if two put it in opposite orders, each by more than any stated margin, and it's otherwise too close to tell if one is within that margin. Signs are counted likewise. A percentage is null where the mean size is within the margin. Agreement between methods doesn't show that they're right.", "quantities": [{"quantity": "the harmonic wavenumber of the highest local vibrational mode of the defect's light atoms and their neighbours, in cm⁻¹", "methods_and_checks": ["Plane-wave PAW DFT in VASP, by finite displacements, in cells of 64 to 224 sites. Each method relaxes the defect itself, on one fixed lattice. A mode counts as local only outside the host's phonon bands, so a defect with none may still vibrate faster than one whose mode lies in a gap between them. Another method's value is for the mode that is highest in r²SCAN, though it may not be that method's own highest. It's r²SCAN's value times their ratio, which may be from a smaller cell or fewer k-points. A small v is a vacancy. For modes of H, r²SCAN passed a check against 43 measured lines, mostly stretches, in Si, Ge, III–V and II–VI compounds and oxides. Taking the anharmonic fundamental where one is given, it was 3.3% off on average and 12% at worst, and its changes between defects in one host were 15% off, with the right sign in all 61 that were over 3%. Ten of those stretches have only a harmonic value, which was 5% too high on average. With the same anharmonic shifts, HSE06 was about 4% off (mostly too high), PBEsol 6% (mostly too low) and RPBE 3%."], "members": [{"member": "-3", "note": "In r²SCAN it lies 220% above the host's phonon bands. The light atom with the largest share is H (94%), which is nearest to O at 0.98 Å.", "r²SCAN": 3574.0, "HSE06": 3642.0, "PBEsol": 3337.0, "RPBE": 3464.0}, {"member": "-1", "note": "In r²SCAN it lies 215% above the host's phonon bands. The light atom with the largest share is H (94%), which is nearest to O at 0.98 Å.", "r²SCAN": 3521.0, "HSE06": 3595.0, "PBEsol": 3308.0, "RPBE": 3433.0}], "agreement": {"margin": 10.0, "all methods": {"on_each_member's_sign": {"agree": 2, "disagree": 0}, "on_each_pair's_order": {"agree": 1, "disagree": 0}}, "HSE06 against r²SCAN": {"on_each_member's_sign": {"agree": 2, "disagree": 0}, "on_each_pair's_order": {"agree": 1, "disagree": 0}, "mean_difference": 71.0, "mean_absolute_difference_as_percent_of_the_mean_size": 2.0, "mean_absolute_difference_in_changes_between_members_as_percent_of_their_mean_size": 11.3}, "PBEsol against r²SCAN": {"on_each_member's_sign": {"agree": 2, "disagree": 0}, "on_each_pair's_order": {"agree": 1, "disagree": 0}, "mean_difference": -225.0, "mean_absolute_difference_as_percent_of_the_mean_size": 6.3, "mean_absolute_difference_in_changes_between_members_as_percent_of_their_mean_size": 45.3}, "RPBE against r²SCAN": {"on_each_member's_sign": {"agree": 2, "disagree": 0}, "on_each_pair's_order": {"agree": 1, "disagree": 0}, "mean_difference": -99.0, "mean_absolute_difference_as_percent_of_the_mean_size": 2.8, "mean_absolute_difference_in_changes_between_members_as_percent_of_their_mean_size": 41.5}}}]}